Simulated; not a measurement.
{"film": "amorphous InGaZnO₄ (cooled at 270 K/ps)", "defect": "an oxygen vacancy", "series": "Oxygen vacancies in amorphous InGaZnO₄ (cooled at 270 K/ps), from site to site", "method": "Plane-wave PAW DFT in our DFT code, at the one k-point (¼, ¼, ¼) and at the film's own fixed lattice. r²SCAN found the structures, with the middle of a smooth cutoff at 330 eV in the searches and then at 540 eV. HSE06, DD-PBE0 and HISS are single points at those structures, at 510 eV. DD-PBE0 has 1/ε∞ = 0.279 of exact exchange, by the film's calculated ε∞, and HISS is a double range-separated hybrid. An even number of electrons was relaxed without spin, and then tested for a lower magnetic state in r²SCAN, but in the hybrids only at saddles with a narrow gap. \"HSE06, relaxed\" is no single point, but has each structure converged again in HSE06. At each charge DFT relaxed starting structures about the site, and for a full shell that stayed there a learned potential proposed more. The lowest form at the site was taken, which needn't be the lowest in the cell. Where hops were searched, it then settled, step by step, into any lower minimum that it reaches with its electrons kept, either over less than 0.2 eV or, if that minimum is no hop away, by a way no higher than its lowest hop. Values are for the settled form unless they say otherwise. A vacancy lies at that O site of the perfect film which is left over when all O are matched to those by the least movement, so it can move while trapped electrons stay on some of the same metals. An ionised one often settles at another site, and its main level then includes that move. Annealing, which wasn't done, would let an ionised one find lower sites and the glass close up further about it, and so raise its levels. A hop moves an O or H by over 1.5 Å to another site, or changes what an H is bonded to. It keeps any trapped electrons at every minimum and saddle on its way, and in r²SCAN has a barrier back of at least 0.15 eV. Its barrier is r²SCAN's highest saddle over the start, with no zero-point energy or correction for images. Where it has several, those within 0.1 eV of that one were tested too, and some lower ones, as where its prefactor is large. Its rate adds the waiting time over any of them that lengthens the wait by a quarter or more in some method. An untested one may still be the slowest. A rate is along that one way, and counts no time in any minimum but the start. A hop's end may fall further. A single hop may be undone, so these aren't the activation energies of diffusion. Climbing-image nudged elastic bands (NEBs) ran towards the likeliest neighbouring minima. A saddle was sought at each hump, and any that converged was relaxed down both sides, until saddles, or NEBs with no hump, joined the two ends, or a few rounds had run. The lowest hops found are given, with each sort of end in turn. Rates are from harmonic transition-state theory with quantum modes and no thermal expansion, times Skodje and Truhlar's tunnelling factor for a parabolic barrier. A prefactor is one saddle's rate divided by exp(−barrier/kT), so it includes the zero-point energy, which the barrier leaves out. Every method's rate has r²SCAN's prefactor, in which any other mode within 15 cm⁻¹ of zero counts as 15. The modes are the whole cell's, at the lower cutoff. Structures and charges are r²SCAN's. In, Ga and Zn count as bonded to O within 2.65, 2.35 and 2.5 Å, and to H within 2.45, 2.2 and 2.25. A bond to O is broken or made if it passes that by 0.15 Å on both sides. Coordinates are in Å from the O, the vacant site, the H or the middle of two H.", "film's_making": "The film is modelled by 8 cubic, periodic and stoichiometric cells of 168 atoms, with no surface and no hydrogen of their own. A learned potential cooled each from a melt, at 270 K/ps from 1,900 to 700 K, at no pressure. r²SCAN relaxed the cells to zero pressure, though a cube keeps a shear stress of about 1 GPa, and aged them: it put a vacancy (neutral, and +2) or a proton at each O, or a hydride beside each metal atom, relaxed, undid that and relaxed again, and kept any form that was over 0.04 eV lower with no O–O or metal–metal bond. A wider search can still find lower ones. A sputtered or ALD film isn't made so, and its structure may differ.", "known_errors": "At 34 sites r²SCAN's search was repeated with twice the effort and another seed. Of their 50 lowest barriers, 37 stayed within 0.05 eV. The rest moved by a median of 24%, and three several-fold, mostly as the defect began in another form. At the full cutoff and with opposite finite differences, 12 hops' r²SCAN prefactors moved by 0.08 of a decade (root mean square; 20%), but the harmonic approximation itself wasn't tested. Converged again in cells eight times as large, in r²SCAN at the lower cutoff, 61 barriers moved by 0.10 eV (root mean square; 12% of their mean), and most where the defect rearranges the film widely. Nine more had saddles whose filled level lay over r²SCAN's conduction edge or within 0.3 eV of it, and at least four of those ionised. Even with their electrons kept at the defect, the nine fell by 25% on average (17% in HSE06 at those structures), and two by over 75%. At the same structures, 31 r²SCAN barriers differed in VASP by 0.05 eV (root mean square; 6%). Against the RPA at the same structures, 36 barriers of defects with H were on average 12% lower in r²SCAN, and 7 to 8% in HSE06 and DD-PBE0, while HISS's scattered by 12%. For 24 of bare vacancies, the root mean square difference was 5% in HSE06 and DD-PBE0, 10% in r²SCAN and 14% in HISS. ", "lab_check": "We found no measured barrier or rate that is known to be this defect's, so these values are unchecked. Models of films' anneals and transistors' drift that were built on like calculations have missed their tests against measurements.", "cell": {"atoms": "In24 Ga24 Zn24 O96", "side_Å": 13.05, "film's_density_g/cm³": 5.75}, "site": "cell 2, site 153 (InGaZn2), an O that was chosen at random, apart from its cell's others", "charges": [{"charge": "+2", "start": {"vacant_O_site_in_the_perfect_film,_which_isn't_the_chosen_one": {"its_metals_(and_how_many_O_each_has)": "Ga at 1.80 Å (4 O), Zn at 1.93 Å (5 O), In at 2.10 Å (6 O)", "Bader_charge_e": -1.3, "electron's_potential_energy_over_the_mean_at_O_eV": 0.53}}, "search": "26 relaxations at neighbouring places, 132 NEBs and 132 saddles", "hops": [{"hop": "the vacancy moves", "saddles_on_the_way": 2, "at_the_highest": "a rearrangement on the way", "film's_change": {"furthest_move": "O by 1.71 Å", "move_over_0.5_Å": "3 O, 1 Ga and 1 Zn", "bonds_broken": "1 Ga–O and 2 Zn–O", "bonds_made": "1 Ga–O and 1 Zn–O"}, "saddle": {"its_unstable_mode_moves_most": "O", "moving_O's_metals": "Zn at 1.87 Å (4 O), In at 1.97 Å (5 O), Zn at 1.98 Å (4 O)", "atoms_within_3.5_Å_of_the_moving_O_xyz": "O 0.00 0.00 0.00; Zn 1.56 -0.98 -0.32; In -0.65 1.66 -0.83; Zn -0.33 -0.87 1.74; O 0.31 -2.40 0.59; Zn -1.52 -2.07 -0.31; O -2.27 1.62 0.80; O -2.27 -1.29 1.51; O 1.10 1.93 -2.06; O 0.24 0.26 3.17; O 2.19 -1.33 -2.16; O -2.77 -1.37 -1.62", "imaginary_wavenumber_cm⁻¹": 90}, "end": {"metals_about_the_emptied_site": "In2Zn2"}, "end_over_the_start_eV": {"r²SCAN": -0.15, "HSE06": -0.2, "DD-PBE0": -0.23, "HISS": -0.39, "HSE06, relaxed": -0.19}, "barrier_eV": {"r²SCAN": 0.56, "HSE06": 0.53, "DD-PBE0": 0.51, "HISS": 0.45, "HSE06, relaxed": 0.53}, "barrier's_range_across_methods": {"eV": 0.1, "percent_of_their_mean": 20}, "zero-point_change_eV": 0.02, "other_saddles_that_slow_it": [{"over_r²SCAN's_highest_eV": {"r²SCAN": -0.05, "HSE06": 0.01, "DD-PBE0": 0.02, "HISS": 0.06}, "imaginary_wavenumber_cm⁻¹": 127, "zero-point_change_eV": 0.0, "prefactor_THz": {"100 °C": 0.72, "250 °C": 0.74, "400 °C": 0.75}}], "rates": {"100 °C": {"prefactor_THz": 0.71, "log10_of_the_rate_per_second": {"r²SCAN": 4.2, "HSE06": 4.4, "DD-PBE0": 4.4, "HISS": 4.8, "HSE06, relaxed": 4.3}, "range_in_decades": 0.6}, "250 °C": {"prefactor_THz": 0.81, "log10_of_the_rate_per_second": {"r²SCAN": 6.4, "HSE06": 6.5, "DD-PBE0": 6.5, "HISS": 6.8, "HSE06, relaxed": 6.4}, "range_in_decades": 0.4}, "400 °C": {"prefactor_THz": 0.86, "log10_of_the_rate_per_second": {"r²SCAN": 7.6, "HSE06": 7.6, "DD-PBE0": 7.7, "HISS": 7.9, "HSE06, relaxed": 7.6}, "range_in_decades": 0.3}}, "notes": ["Its rates count the other saddle given too, while the barrier and the prefactor beside them are those of r²SCAN's highest alone. A height over it is from single points at both saddles, as the search left them, with spin tested only at a narrow gap. Relaxed HSE06 takes HSE06's."]}, {"hop": "the vacancy moves", "saddles_on_the_way": 1, "at_the_highest": "a rearrangement on the way", "film's_change": {"furthest_move": "O by 1.68 Å", "move_over_0.5_Å": "9 O, 3 Zn, 3 Ga and 3 In", "bonds_broken": "3 In–O, 2 Ga–O and 5 Zn–O", "bonds_made": "3 In–O, 3 Ga–O and 5 Zn–O"}, "saddle": {"its_unstable_mode_moves_most": "Ga", "moving_O's_metals": "Zn at 1.96 Å (4 O), Zn at 2.00 Å (4 O), Zn at 2.12 Å (4 O), Zn at 2.15 Å (5 O)", "atoms_within_3.5_Å_of_the_moving_O_xyz": "O 0.00 0.00 0.00; Zn -1.85 0.58 0.28; Zn 0.13 1.02 -1.72; Zn 0.06 -1.89 -0.97; Zn 2.10 0.26 0.38; Ga 0.15 2.37 0.99; O -1.82 1.16 -1.74; O 2.06 1.42 -1.33; O 1.65 -2.46 -0.01; O -1.48 1.90 1.75; O 2.34 -0.53 2.16; O 1.93 2.32 1.18", "imaginary_wavenumber_cm⁻¹": 76}, "end": {"metals_about_the_emptied_site": "InGa2"}, "end_over_the_start_eV": {"r²SCAN": 0.53, "HSE06": 0.74, "DD-PBE0": 0.79, "HISS": 1.0, "HSE06, relaxed": 0.74}, "barrier_eV": {"r²SCAN": 0.99, "HSE06": 1.19, "DD-PBE0": 1.25, "HISS": 1.5, "HSE06, relaxed": 1.17}, "barrier's_range_across_methods": {"eV": 0.52, "percent_of_their_mean": 43}, "zero-point_change_eV": -0.1, "rates": {"100 °C": {"prefactor_THz": 180.0, "log10_of_the_rate_per_second": {"r²SCAN": 0.9, "HSE06": -1.8, "DD-PBE0": -2.6, "HISS": -6.1, "HSE06, relaxed": -1.6}, "range_in_decades": 7.0}, "250 °C": {"prefactor_THz": 120.0, "log10_of_the_rate_per_second": {"r²SCAN": 4.6, "HSE06": 2.6, "DD-PBE0": 2.0, "HISS": -0.4, "HSE06, relaxed": 2.8}, "range_in_decades": 5.0}, "400 °C": {"prefactor_THz": 99.0, "log10_of_the_rate_per_second": {"r²SCAN": 6.6, "HSE06": 5.1, "DD-PBE0": 4.6, "HISS": 2.7, "HSE06, relaxed": 5.2}, "range_in_decades": 3.9}}}, {"hop": "the vacancy moves", "saddles_on_the_way": 8, "film's_change": {"furthest_move": "O by 2.55 Å", "move_over_0.5_Å": "22 O, 2 Zn, 7 In and 3 Ga", "bonds_broken": "9 In–O, 5 Ga–O and 7 Zn–O", "bonds_made": "7 In–O, 6 Ga–O and 8 Zn–O"}, "saddle": {"its_unstable_mode_moves_most": "O", "moving_O's_metals": "Ga at 1.85 Å (4 O), In at 2.07 Å (6 O), In at 2.46 Å (6 O)", "atoms_within_3.5_Å_of_the_moving_O_xyz": "O 0.00 0.00 0.00; Ga -1.71 0.63 -0.29; In 1.90 0.40 0.72; In -0.70 -1.59 1.74; O -2.38 -0.10 1.30; Ga 1.74 -0.04 -2.20; O 2.55 -0.95 -0.75; O 1.44 -1.44 2.04; O -2.28 -0.34 -1.72; O -1.93 2.35 -1.01; O 1.44 1.59 2.40; O 2.64 1.79 -1.14; Zn -2.36 -2.19 -1.26; O -2.18 -2.62 0.65; Zn 0.99 -2.84 -1.74; O 0.58 1.00 -3.28"}, "end": {"metals_about_the_emptied_site": "In2Ga2"}, "end_over_the_start_eV": {"r²SCAN": -0.16, "HSE06": -0.27, "DD-PBE0": -0.31, "HISS": -0.5, "HSE06, relaxed": -0.26}, "barrier_eV": {"r²SCAN": 1.04, "HSE06": 1.02, "DD-PBE0": 1.0, "HISS": 0.96, "HSE06, relaxed": 1.04}, "barrier's_range_across_methods": {"eV": 0.09, "percent_of_their_mean": 9}, "notes": ["It has no rates, as the start or the saddle has another imaginary mode, or the saddle none."]}]}, {"charge": "0", "start": {"vacant_O_site_in_the_perfect_film": {"its_metals_(and_how_many_O_each_has)": "Ga at 1.88 Å (4 O), Zn at 1.98 Å (4 O), Zn at 2.09 Å (4 O), In at 2.29 Å (6 O)", "Bader_charge_e": -1.3, "electron's_potential_energy_over_the_mean_at_O_eV": -0.13}, "trapped_electrons": {"of_the_highest_filled_level": "Ga with 3 O has 23% (and gains 0.76 e), Zn with 3 O has 18% (and gains 0.39 e)", "closest_of_those_metals": "Ga–Zn at 2.53 Å, against 3.29 in the perfect film"}}, "search": "13 relaxations at neighbouring places, 25 NEBs and 22 saddles", "ionising": "It can give electrons to the conduction band. In r²SCAN the lowest such way found has its top 0.74 eV over the start. That is only an upper bound, and has no rate, since the band lies well over its true edge at this k-point. That way is lower than any hop that was found at this charge, so in r²SCAN it would probably ionise first.", "hops": [{"hop": "the vacancy moves", "saddles_on_the_way": 3, "at_the_highest": "a rearrangement on the way", "film's_change": {"furthest_move": "O by 2.63 Å", "move_over_0.5_Å": "5 O, 3 Ga and 1 Zn", "bonds_broken": "4 In–O, 1 Ga–O and 3 Zn–O", "bonds_made": "2 In–O, 3 Ga–O and 2 Zn–O"}, "saddle": {"its_unstable_mode_moves_most": "O", "moving_O's_metals": "Ga at 1.79 Å (4 O), Ga at 1.81 Å (3 O)", "atoms_within_3.5_Å_of_the_moving_O_xyz": "O 0.00 0.00 0.00; Ga -0.04 1.66 0.66; Ga -0.29 -1.70 -0.53; In -2.38 -0.99 0.95; O 1.28 -2.56 0.04; O -1.57 1.78 1.70; O -0.34 -1.65 -2.42; O 1.54 2.07 1.59; O 0.15 2.96 -0.67; O -3.33 0.65 -0.26; O -1.36 -1.18 2.93", "imaginary_wavenumber_cm⁻¹": 134}, "end": {"trapped_electrons": {"of_the_highest_filled_level": "In with 4 O has 17% (and gains 0.63 e), Ga with 3 O has 17% (and gains 0.58 e)", "closest_of_those_metals": "In–Ga at 2.51 Å, against 2.97 in the perfect film"}, "metals_about_the_emptied_site": "InGaZn2"}, "end_over_the_start_eV": {"r²SCAN": -0.19, "HSE06": -0.23, "DD-PBE0": -0.24, "HISS": -0.3}, "barrier_eV": {"r²SCAN": 1.14, "HSE06": 1.11, "DD-PBE0": 1.11, "HISS": 1.14}, "barrier's_range_across_methods": {"eV": 0.04, "percent_of_their_mean": 3}, "zero-point_change_eV": -0.01, "rates": {"100 °C": {"prefactor_THz": 190.0, "log10_of_the_rate_per_second": {"r²SCAN": -1.1, "HSE06": -0.7, "DD-PBE0": -0.7, "HISS": -1.2}, "range_in_decades": 0.5}, "250 °C": {"prefactor_THz": 210.0, "log10_of_the_rate_per_second": {"r²SCAN": 3.3, "HSE06": 3.6, "DD-PBE0": 3.6, "HISS": 3.3}, "range_in_decades": 0.3}, "400 °C": {"prefactor_THz": 220.0, "log10_of_the_rate_per_second": {"r²SCAN": 5.8, "HSE06": 6.0, "DD-PBE0": 6.0, "HISS": 5.8}, "range_in_decades": 0.3}}, "notes": ["At the end, relaxing in HSE06 led to another structure, with a move of 0.7 Å, so that has no value."]}], "notes": ["At the start, relaxing in HSE06 led to another structure, with a move of 0.6 Å, so that has no value."]}], "note_on_the_runs": "A run of rough relaxations has up to four, with the time of all and the steps of the longest.", "run_times": ["rough r²SCAN relaxations of a search, in our DFT code, 13 runs (167 atoms): 41 to 569 s each on 8 vCPUs (AMD EPYC).", "rough r²SCAN bands, with their saddles and descents, in our DFT code, 157 runs (167 atoms): 97 to 2,977 s each on 8 vCPUs (AMD EPYC, Intel Xeon).", "r²SCAN saddle search and single point, in our DFT code, 5 runs (167 atoms): 332 to 873 s each on 8 vCPUs (AMD EPYC, Intel Xeon).", "single points in HSE06, DD-PBE0, HISS, with the search for lower states, in our DFT code, 6 runs (167 atoms): 40 to 45 s each on one H100.", "HSE06 saddle search and single point, in our DFT code, 3 runs (167 atoms): 31 to 33 s each on one H100.", "r²SCAN relaxation and single point, in our DFT code, 4 runs (167 atoms): 209 to 274 s each on 8 vCPUs (AMD EPYC, Intel Xeon).", "HSE06 relaxation and single point, in our DFT code, 3 runs (167 atoms): 22 to 23 s each on one H100.", "the whole cell's rough r²SCAN force constants, by finite differences, in our DFT code, 5 runs (167 atoms): 174 to 183 s each on one H100.", "single points in HSE06, DD-PBE0, HISS, with the search for lower states, in our DFT code, 2 runs (167 atoms): 41 to 44 s each on one H200.", "HSE06 saddle search and single point, in our DFT code (167 atoms): 39 s on one H200.", "HSE06 relaxation and single point, in our DFT code (167 atoms): 35 s on one H200.", "the whole cell's rough r²SCAN force constants, by finite differences, in our DFT code, 2 runs (167 atoms): 166 to 258 s each on one H200.", "single points in r²SCAN, HSE06, DD-PBE0, HISS, with the search for lower states, in our DFT code, 2 runs (167 atoms): 40 to 42 s each on one H100."]}